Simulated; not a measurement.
{"formula": "VIrB3", "space_group": "Cmcm", "property": "plasma frequency and Fermi velocity", "method": {"name": "r²SCAN", "program": "The DFT code and BoltzTraP2 26.3.1", "known_error": "In our tests on 28 metals, its plasma frequencies missed the measured ones by 13% in the median and were mostly too high, most of all in the magnets Fe and FeSn, at 1.7 and 2.6 times the measured."}, "notes": ["BoltzTraP2 interpolated the bands from 396 irreducible k-points. The sums over the Fermi surface are at 300 K, without spin–orbit coupling. The plasma frequency is Drude's, unscreened. All electrons are taken to have one mean free path λ, which isn't calculated. Correlations that make electrons heavier are left out."], "values": {"plasma_frequency_eV": 3.67, "rms_fermi_velocity_1e5_m_per_s": 3.77, "resistivity_times_mean_free_path_1e-16_ohm_m2": 15.1, "lowest_plasma_frequency_eV": 2.53, "highest_plasma_frequency_eV": 4.21, "resistivity_times_mean_free_path_along_best_axis_1e-16_ohm_m2": 11.7, "resistivity_times_mean_free_path_along_worst_axis_1e-16_ohm_m2": 31.8}, "structure": {"cell": {"a": 3.179, "b": 17.961, "c": 3.088}, "sites": [["V", "4c", 0, 0.071, 0.25], ["Ir", "4c", 0, 0.7998, 0.25], ["B", "4c", 0, 0.3807, 0.25], ["B", "4c", 0, 0.4766, 0.25], ["B", "4c", 0, 0.6742, 0.25]], "relaxed_in": "r²SCAN", "starting_structure": "a guess, made by putting other elements into another crystal's structure, and relaxing or resizing it with learned potentials"}, "ground_state": {"method": "r²SCAN", "program": "dft", "energy_above_hull_meV_per_atom": 102, "magnetic_order": "none"}, "notes_on_the_results": {"notes": ["The plasma frequency is 4.21 eV along a, 4.03 along c and 2.53 along b, with a root mean square of 3.67. On their own k-mesh, these sums have 0.32 states per eV and atom at the Fermi level.", "The resistivity times λ is 11.7 × 10⁻¹⁶ Ω m² along a, 12.3 along c and 31.8 along b, with a harmonic mean of 15.1."]}, "run_times": {"this_property": ["r²SCAN single point with band energies (10 atoms, 528 k-points, bands at 160 k-points): 11 s on 4 vCPUs (AMD EPYC).", "r²SCAN single point with band energies, 2 runs (10 atoms, 528 k-points): 7 s (bands at 396 k-points) and 8 s (bands at 320 k-points) on 16 vCPUs (Intel Xeon).", "BoltzTraP2, band interpolation and Boltzmann transport, 2 runs (10 atoms, 4 bands): 3 s (160 irreducible k-points) and 5 s (396 irreducible k-points) on 4 vCPUs (AMD EPYC).", "Together these used 5.3 vCPU-minutes."]}}